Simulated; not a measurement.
{"material": "P2₁/m Bi₂In₄S₉(001) on P2₁/c LaTaO₄(001)", "family": "junctions of semiconductors and insulators", "design": {"substrate": "LaTaO4", "film": "Bi2In4S9", "fit": 1}, "method": "One abrupt interface between two stoichiometric slabs in vacuum, at 0 K, with the film strained to the substrate. Indices are on the axes of each space group's standard setting. Each crystal was relaxed beforehand in r²SCAN+rVV10 in VASP. The learned potential PET-MAD ranked its faces and endings, and with D3 chose the arrangement, and but for magnetic metals and some other magnets set the film's thinning and inner displacements and each slab's far face, which DFT holds as they are. r²SCAN+rVV10 in our DFT code (PAW, 480 eV, dipole correction) relaxed up to 6 Å on each side of the interface, and the same atoms of each slab alone, for up to three pairs of endings. The values are those of the pair with the highest work of separation less the cost of its two cuts, which is the potential's less what the bare slabs gain in DFT. Band edges are those of the unstrained bulk crystals in HSE06, plus any spin–orbit shift, lined up by the atoms' potentials in each slab's middle, and followed to the interface along any field there. The spin–orbit shifts of Bi₂In₄S₉ are HSE06's own, on that build. They're how far the whole zone's edges move, against the mean potential, when the coupling is turned on. The spin–orbit shifts of LaTaO₄ are from r²SCAN in VASP.", "check_against_measurements": {"summary": "The valence offsets were compared with published measurements on 103 pairs, whatever face was measured, and the conduction offsets on 40, many of them derived from measured gaps. They were 0.91 and 0.93 eV off (root mean square). Half of the valence offsets were within 0.38 eV, but 19 missed by over 1 eV, and the worst by 3.9 eV. Sorted afterwards, those with a face that is said to be made neutral by a partly filled plane, or with a warning of a field, did no better than predicting no change, and those with a gap of over 6 eV were about 1.2 eV off. The work and the dipole are unchecked. About a fifth of the library was added after this comparison: most of its magnets, ordered alloys and semimetals, every crystal of over 24 atoms, and those with Pr, Nd or a noble gas.", "properties": {"valence offset": {"bar": "missed, with a mean error in a change of 0.92 eV, against a bar of 0.35 and 1.76 for predicting no change", "least_change_taken_as_resolved": "0.95 eV"}, "conduction offset": {"bar": "missed, with a mean error in a change of 0.70 eV, against a bar of 0.35 and 1.42 for predicting no change", "least_change_taken_as_resolved": "0.95 eV"}}}, "warnings": ["Only those faces of Bi₂In₄S₉ that have small cells were tried, so it may have one of lower energy.", "Nothing tests how far the two crystals would react in time, or whether this interface could be grown. Other faces, endings or oxygen contents can give very different values."], "caution": "Some of these results are doubtful; see the notes after them.", "substrate": {"formula": "LaTaO4", "space_group": "P2_1/c", "lattice_lengths_A": [7.617, 5.561, 7.799], "face": "(001)", "cells_in_the_ending": 1, "outer_planes_before_relaxing": "O, La at 0.3 Å, O₂ at 0.8 Å, TaO at 1.2 Å", "on_the_relaxed_bare_face": "each element's outermost atom lies at a depth of 0.0 Å for O, 0.4 Å for La and 1.3 Å for Ta", "hse06_gap_eV": 4.98, "r2scan_rvv10_gap_without_spin_orbit_coupling_eV": 3.98, "spin_orbit_coupling_included": true, "bare_ionisation_energy_eV": 6.76, "bare_electron_affinity_eV": 1.78}, "film": {"formula": "Bi2In4S9", "space_group": "P2_1/m", "lattice_lengths_A": [11.127, 3.925, 16.244], "face": "(001)", "cells_in_the_ending": 1, "outer_planes_before_relaxing": "S, BiS at 0.4 Å, In at 0.8 Å, S at 1.8 Å", "on_the_relaxed_bare_face": "each element's outermost atom lies at a depth of 0.0 Å for S, 0.9 Å for In and 1.5 Å for Bi", "note": "The lattice lengths are the unstrained crystal's, and the bare levels the strained film's.", "hse06_gap_eV": 2.17, "r2scan_rvv10_gap_without_spin_orbit_coupling_eV": 2.06, "spin_orbit_coupling_included": true, "bare_ionisation_energy_eV": 6.43, "bare_electron_affinity_eV": 4.26}, "fit": "2 cells of Bi₂In₄S₉(001) on 2 of LaTaO₄(001), with [010] along [100], in 84.7 Å² and 240 atoms; the film is strained by +0.0% and −3.0% in the plane and +1.6% along its normal", "values": {"valence_offset_eV": 1.63, "conduction_offset_eV": -1.17, "work_of_separation_J_per_m2": 0.71, "shortest_distance_across_A": 2.16, "interface_dipole_eV": 1.31, "alignment": "straddling (type I), with the lower conduction edge in Bi₂In₄S₉ and the higher valence edge in Bi₂In₄S₉"}, "standard_errors": {"work_of_separation_J_per_m2": 0.03, "valence_offset_eV": 0.24, "conduction_offset_eV": 0.24, "interface_dipole_eV": 0.14, "shortest_distance_across_A": 0.04}, "definitions": {"valence_offset_eV": "The film's valence edge less the substrate's.", "conduction_offset_eV": "The film's conduction edge less the substrate's.", "work_of_separation_J_per_m2": "The energy to part the interface into two relaxed slabs, with the film still strained.", "shortest_distance_across_A": "The shortest distance between an atom of the substrate and one of the film.", "interface_dipole_eV": "How far joining raises the film's levels against the substrate's, from where a common vacuum level puts them.", "standard_errors": "Rough allowances for tied endings, a field in a slab, charge in r²SCAN's bands or a semimetal's gap on the k-mesh. They aren't statistical, and leave out the method's own error."}, "search": ["the learned potential PET-MAD, with D3's dispersion, relaxed 96 placings of 3 pairs of endings, and has a work of separation of 0.70 J/m² for this one", "LaTaO₄ ends, before relaxing and in one cell of its face, in O, La at 0.3 Å, O₂ at 0.8 Å, TaO at 1.2 Å", "Bi₂In₄S₉ ends, before relaxing and in one cell of its face, in S, BiS at 0.4 Å, In at 0.8 Å, S at 1.8 Å"], "other_endings": ["in the same DFT with Bi₂In₄S₉ ending in Bi, InS₂ at 0.3 Å, S at 0.7 Å, S at 2.6 Å, which ranks 0.00 J/m² behind: valence offset +2.11 eV, conduction offset −0.69 eV, dipole +1.58 eV and work of separation 0.77 J/m², with a bare ionisation energy of 6.22 eV for Bi₂In₄S₉ and In–O nearest across (its joined cell's furthest atom, of S, moved 0.53 Å)", "in the same DFT with Bi₂In₄S₉ ending in Bi, S at 0.3 Å, S at 2.6 Å, InS at 3.0 Å (the cut goes through a plane of InS₂, and leaves it partly filled, with S), which ranks 0.41 J/m² behind: valence offset +2.71 eV, conduction offset −0.09 eV, dipole +0.75 eV and work of separation 0.39 J/m², with a bare ionisation energy of 4.80 eV for Bi₂In₄S₉ and Bi–O nearest across (its joined cell's furthest atom, of S, moved 1.64 Å; less sure, for a rearranged joined cell and a rearranged bare slab)", "another pair of endings ties with the first, in this ranking or in the potential's alone, so its values could have come first"], "bonding": "shortest distance across 2.16 Å (In–O, the film's atom first); contacts within 1.17 times their covalent radii and 0.7 Å of both atoms' shortest: In–O 1.2 per nm² at 2.16 Å, Bi–O 1.2 per nm² at 2.33 Å, S–Ta 1.2 per nm² at 2.68 Å, S–La 3.5 per nm² at 2.79–3.14 Å", "structure": {"cell_A": [[0.0, 7.617, 0.0], [-11.122, 0.0, 0.0], [0.0, 0.0, 64.8]], "symbols": "O La O O Ta O O Ta O O La O O La O O Ta O O Ta O O La O O La O O Ta O O Ta O O La O O La O O Ta O O Ta O O La O O La O O Ta O O Ta O O La O O La O O Ta O O Ta O O La O O La O O Ta O O Ta O O La O O La O O Ta O O Ta O O La O O La O O Ta O O Ta O O La O O La O O Ta O O Ta O O La O S S Bi In S In S S S In Bi S S In S S In S S Bi In S S S In S In Bi S S S S Bi In S In S S S In Bi S S In S S In S S Bi In S S S In S In Bi S S S S Bi In S In S S S In Bi S S In S S In S S Bi In S S S In S In Bi S S S S Bi In S In S S S In Bi S S In S S In S S Bi In S S S In S In Bi S S", "substrate_atoms": 120, "positions_from_the_learned_potential_A": [[-0.89, 6.21, 6.7], [-4.34, 5.05, 7.08], [-2.9, 2.76, 7.26], [-5.4, 3.07, 7.56], [-4.17, 1.6, 8.0], [-3.31, 7.52, 7.64], [-0.43, 0.77, 8.5], [-1.44, 6.75, 8.38], [-2.75, 5.23, 8.77], [-0.05, 5.52, 9.02], [-1.47, 3.27, 9.25], [-3.57, 1.87, 9.73], [-1.82, 7.11, 10.52], [-4.02, 5.93, 10.82], [-5.51, 3.44, 11.11], [-2.88, 3.9, 11.37], [-4.08, 2.32, 11.69], [-5.05, 0.64, 11.7], [-2.31, 1.58, 12.31], [-1.3, 7.52, 12.38], [-0.09, 5.93, 12.62], [-2.73, 6.33, 12.86], [-1.27, 3.96, 13.18], [-4.64, 2.68, 13.51], [-0.92, 0.3, 14.31], [-4.29, 6.64, 14.64], [-2.84, 4.27, 14.96], [-5.47, 4.67, 15.19], [-4.26, 3.08, 15.44], [-3.25, 1.4, 15.51], [-0.47, 2.35, 16.13], [-1.48, 0.68, 16.2], [-2.69, 6.71, 16.45], [-0.06, 7.1, 16.69], [-1.51, 4.73, 17.0], [-3.7, 3.46, 17.33], [-1.86, 1.07, 18.13], [-4.05, 7.41, 18.47], [-5.51, 5.04, 18.78], [-2.87, 5.44, 19.02], [-4.08, 3.85, 19.26], [-5.09, 2.18, 19.33], [-2.28, 3.12, 19.94], [-1.3, 1.44, 19.96], [-0.1, 7.48, 20.27], [-2.72, 0.3, 20.52], [-1.23, 5.47, 20.85], [-4.57, 4.22, 21.15], [-0.82, 1.91, 21.91], [-4.28, 0.61, 22.31], [-2.78, 5.86, 22.64], [-5.47, 6.26, 22.64], [-4.24, 4.7, 23.16], [-3.16, 3.14, 23.36], [-0.46, 3.89, 23.92], [-1.36, 2.17, 23.67], [-2.61, 0.71, 23.92], [-0.09, 1.02, 24.38], [-1.5, 6.43, 24.61], [-4.08, 5.5, 24.92], [-6.45, 6.21, 6.7], [-9.9, 5.05, 7.08], [-8.47, 2.76, 7.26], [-10.96, 3.07, 7.56], [-9.73, 1.6, 8.0], [-8.87, 7.52, 7.64], [-5.99, 0.77, 8.5], [-7.0, 6.75, 8.38], [-8.31, 5.23, 8.77], [-5.61, 5.52, 9.02], [-7.03, 3.27, 9.25], [-9.13, 1.87, 9.73], [-7.38, 7.11, 10.52], [-9.58, 5.93, 10.82], [-11.07, 3.44, 11.11], [-8.45, 3.9, 11.37], [-9.64, 2.32, 11.69], [-10.61, 0.64, 11.7], [-7.87, 1.58, 12.31], [-6.86, 7.52, 12.38], [-5.65, 5.93, 12.62], [-8.29, 6.33, 12.86], [-6.83, 3.96, 13.18], [-10.2, 2.68, 13.51], [-6.48, 0.3, 14.31], [-9.85, 6.64, 14.64], [-8.4, 4.27, 14.96], [-11.03, 4.67, 15.19], [-9.82, 3.08, 15.44], [-8.81, 1.4, 15.51], [-6.03, 2.35, 16.13], [-7.04, 0.68, 16.2], [-8.25, 6.71, 16.45], [-5.62, 7.1, 16.69], [-7.07, 4.73, 17.0], [-9.26, 3.46, 17.33], [-7.42, 1.07, 18.13], [-9.61, 7.41, 18.47], [-11.07, 5.04, 18.78], [-8.43, 5.44, 19.02], [-9.64, 3.85, 19.26], [-10.65, 2.18, 19.33], [-7.85, 3.12, 19.92], [-6.87, 1.43, 20.0], [-5.68, 7.48, 20.2], [-8.31, 0.29, 20.51], [-6.83, 5.43, 20.81], [-10.18, 4.25, 21.14], [-6.46, 1.85, 21.94], [-9.8, 0.52, 22.38], [-8.43, 5.85, 22.59], [-11.06, 6.2, 22.88], [-9.8, 4.62, 23.23], [-8.77, 3.0, 23.15], [-6.05, 3.93, 23.74], [-6.98, 2.18, 23.78], [-8.17, 0.66, 24.03], [-5.62, 1.01, 24.34], [-6.96, 6.36, 24.41], [-9.26, 5.11, 25.02], [-1.37, 0.84, 58.1], [-5.84, 6.55, 57.61], [-3.41, 6.55, 56.62], [-11.02, 6.55, 57.21], [-9.22, 0.84, 56.89], [-6.67, 0.83, 56.02], [-4.19, 0.84, 54.94], [-0.48, 6.55, 54.73], [-7.53, 6.55, 54.43], [-9.98, 0.83, 54.36], [-3.66, 6.56, 52.26], [-9.45, 0.84, 51.93], [-1.81, 0.85, 51.89], [-7.76, 6.55, 51.88], [-5.8, 0.83, 51.49], [-3.67, 6.53, 49.66], [-1.71, 0.81, 49.25], [-7.66, 6.51, 49.25], [-0.02, 6.52, 49.2], [-5.81, 0.8, 48.88], [-9.9, 6.55, 47.09], [-2.82, 0.84, 46.99], [-8.57, 0.84, 46.29], [-5.44, 6.52, 45.42], [-2.79, 6.55, 45.33], [-0.23, 6.53, 44.97], [-9.89, 0.83, 43.91], [-5.75, 0.8, 43.59], [-3.1, 0.84, 43.44], [-8.32, 6.56, 43.06], [-11.06, 0.81, 41.6], [-5.17, 6.53, 41.23], [-2.52, 6.58, 41.07], [-9.49, 6.54, 40.75], [-8.01, 0.84, 39.7], [-5.45, 0.82, 39.34], [-2.81, 0.85, 39.23], [-10.81, 6.53, 38.37], [-5.43, 6.53, 37.68], [-9.46, 0.82, 37.58], [-2.44, 6.56, 35.8], [-8.24, 0.84, 35.47], [-0.6, 0.85, 35.42], [-6.54, 6.55, 35.42], [-4.58, 0.83, 35.02], [-2.45, 6.53, 33.2], [-0.49, 0.81, 32.79], [-6.44, 6.51, 32.78], [-9.92, 6.52, 32.73], [-4.6, 0.8, 32.42], [-8.86, 6.49, 30.52], [-1.43, 0.79, 30.46], [-7.51, 0.87, 29.96], [-4.23, 6.49, 29.0], [-1.6, 6.51, 28.82], [-10.19, 6.59, 28.21], [-8.52, 0.91, 27.61], [-4.57, 0.83, 27.29], [-1.99, 0.8, 26.99], [-7.02, 6.52, 27.17], [-1.37, 4.65, 58.1], [-5.84, 2.74, 57.61], [-3.41, 2.75, 56.62], [-11.02, 2.74, 57.21], [-9.22, 4.65, 56.89], [-6.67, 4.64, 56.02], [-4.19, 4.65, 54.94], [-0.48, 2.74, 54.73], [-7.53, 2.74, 54.43], [-9.98, 4.64, 54.36], [-3.66, 2.75, 52.26], [-9.45, 4.65, 51.93], [-1.81, 4.66, 51.89], [-7.76, 2.74, 51.88], [-5.8, 4.64, 51.49], [-3.67, 2.73, 49.66], [-1.71, 4.61, 49.25], [-7.66, 2.71, 49.25], [-0.02, 2.71, 49.2], [-5.81, 4.61, 48.88], [-9.9, 2.74, 47.09], [-2.82, 4.65, 46.99], [-8.57, 4.65, 46.29], [-5.44, 2.72, 45.42], [-2.79, 2.74, 45.33], [-0.23, 2.72, 44.97], [-9.89, 4.64, 43.91], [-5.75, 4.61, 43.59], [-3.1, 4.65, 43.44], [-8.32, 2.75, 43.06], [-11.06, 4.61, 41.6], [-5.17, 2.72, 41.23], [-2.52, 2.77, 41.07], [-9.49, 2.73, 40.75], [-8.01, 4.65, 39.7], [-5.45, 4.63, 39.34], [-2.81, 4.66, 39.23], [-10.81, 2.72, 38.37], [-5.43, 2.72, 37.68], [-9.46, 4.62, 37.58], [-2.44, 2.75, 35.8], [-8.24, 4.65, 35.47], [-0.6, 4.66, 35.42], [-6.54, 2.74, 35.42], [-4.58, 4.64, 35.02], [-2.45, 2.73, 33.2], [-0.49, 4.61, 32.79], [-6.44, 2.71, 32.78], [-9.92, 2.71, 32.73], [-4.6, 4.61, 32.42], [-8.92, 2.8, 30.54], [-1.44, 4.61, 30.46], [-7.49, 4.6, 29.82], [-4.3, 2.67, 29.08], [-1.66, 2.69, 28.85], [-10.2, 2.76, 28.26], [-8.83, 4.66, 27.11], [-4.51, 4.64, 27.12], [-1.92, 4.54, 26.99], [-7.27, 2.74, 26.37]], "relaxed_positions_A": [[-0.89, 6.21, 6.7], [-4.34, 5.05, 7.08], [-2.9, 2.76, 7.26], [-5.4, 3.07, 7.56], [-4.17, 1.6, 8.0], [-3.31, 7.52, 7.64], [-0.43, 0.77, 8.5], [-1.44, 6.75, 8.38], [-2.75, 5.23, 8.77], [-0.05, 5.52, 9.02], [-1.47, 3.27, 9.25], [-3.57, 1.87, 9.73], [-1.82, 7.11, 10.52], [-4.02, 5.93, 10.82], [-5.51, 3.44, 11.11], [-2.88, 3.9, 11.37], [-4.08, 2.32, 11.69], [-5.05, 0.64, 11.7], [-2.31, 1.58, 12.31], [-1.3, 7.52, 12.38], [-0.09, 5.93, 12.62], [-2.73, 6.33, 12.86], [-1.27, 3.96, 13.18], [-4.64, 2.68, 13.51], [-0.92, 0.3, 14.31], [-4.29, 6.64, 14.64], [-2.84, 4.27, 14.96], [-5.47, 4.67, 15.19], [-4.26, 3.08, 15.44], [-3.25, 1.4, 15.51], [-0.47, 2.35, 16.13], [-1.48, 0.68, 16.2], [-2.69, 6.71, 16.45], [-0.06, 7.1, 16.69], [-1.51, 4.73, 17.0], [-3.7, 3.46, 17.33], [-1.86, 1.07, 18.13], [-4.05, 7.41, 18.47], [-5.51, 5.04, 18.78], [-2.87, 5.44, 19.02], [-4.08, 3.85, 19.26], [-5.09, 2.18, 19.33], [-2.29, 3.11, 19.95], [-1.3, 1.43, 19.96], [-0.1, 7.48, 20.28], [-2.72, 0.29, 20.52], [-1.24, 5.47, 20.84], [-4.58, 4.21, 21.17], [-0.83, 1.91, 21.92], [-4.28, 0.6, 22.31], [-2.8, 5.85, 22.66], [-5.48, 6.25, 22.65], [-4.25, 4.69, 23.15], [-3.17, 3.13, 23.36], [-0.46, 3.89, 23.92], [-1.36, 2.17, 23.68], [-2.61, 0.71, 23.94], [-0.09, 1.01, 24.38], [-1.5, 6.43, 24.61], [-4.11, 5.47, 24.95], [-6.45, 6.21, 6.7], [-9.9, 5.05, 7.08], [-8.47, 2.76, 7.26], [-10.96, 3.07, 7.56], [-9.73, 1.6, 8.0], [-8.87, 7.52, 7.64], [-5.99, 0.77, 8.5], [-7.0, 6.75, 8.38], [-8.31, 5.23, 8.77], [-5.61, 5.52, 9.02], [-7.03, 3.27, 9.25], [-9.13, 1.87, 9.73], [-7.38, 7.11, 10.52], [-9.58, 5.93, 10.82], [-11.07, 3.44, 11.11], [-8.45, 3.9, 11.37], [-9.64, 2.32, 11.69], [-10.61, 0.64, 11.7], [-7.87, 1.58, 12.31], [-6.86, 7.52, 12.38], [-5.65, 5.93, 12.62], [-8.29, 6.33, 12.86], [-6.83, 3.96, 13.18], [-10.2, 2.68, 13.51], [-6.48, 0.3, 14.31], [-9.85, 6.64, 14.64], [-8.4, 4.27, 14.96], [-11.03, 4.67, 15.19], [-9.82, 3.08, 15.44], [-8.81, 1.4, 15.51], [-6.03, 2.35, 16.13], [-7.04, 0.68, 16.2], [-8.25, 6.71, 16.45], [-5.62, 7.1, 16.69], [-7.07, 4.73, 17.0], [-9.26, 3.46, 17.33], [-7.42, 1.07, 18.13], [-9.61, 7.41, 18.47], [-11.07, 5.04, 18.78], [-8.43, 5.44, 19.02], [-9.64, 3.85, 19.26], [-10.65, 2.18, 19.33], [-7.85, 3.13, 19.93], [-6.87, 1.43, 19.99], [-5.68, 7.48, 20.21], [-8.31, 0.29, 20.52], [-6.83, 5.44, 20.8], [-10.19, 4.24, 21.16], [-6.45, 1.86, 21.94], [-9.81, 0.52, 22.38], [-8.44, 5.85, 22.59], [-11.07, 6.19, 22.88], [-9.8, 4.61, 23.21], [-8.78, 2.99, 23.15], [-6.06, 3.93, 23.75], [-6.98, 2.17, 23.78], [-8.18, 0.66, 24.06], [-5.62, 1.0, 24.35], [-6.97, 6.35, 24.41], [-9.27, 5.11, 25.01], [-1.38, 0.84, 58.1], [-5.84, 6.55, 57.62], [-3.41, 6.55, 56.63], [-11.02, 6.55, 57.22], [-9.22, 0.84, 56.89], [-6.67, 0.83, 56.03], [-4.19, 0.84, 54.94], [-0.49, 6.55, 54.74], [-7.53, 6.55, 54.44], [-9.98, 0.83, 54.37], [-3.66, 6.56, 52.27], [-9.45, 0.84, 51.94], [-1.82, 0.85, 51.89], [-7.76, 6.55, 51.88], [-5.8, 0.83, 51.49], [-3.67, 6.53, 49.67], [-1.71, 0.8, 49.26], [-7.66, 6.51, 49.25], [-0.02, 6.52, 49.2], [-5.82, 0.8, 48.89], [-9.91, 6.55, 47.1], [-2.82, 0.84, 46.99], [-8.57, 0.84, 46.29], [-5.44, 6.52, 45.42], [-2.79, 6.55, 45.34], [-0.23, 6.53, 44.98], [-9.89, 0.83, 43.92], [-5.75, 0.8, 43.59], [-3.1, 0.84, 43.45], [-8.32, 6.56, 43.07], [-11.06, 0.8, 41.61], [-5.17, 6.52, 41.23], [-2.52, 6.58, 41.07], [-9.49, 6.53, 40.76], [-8.02, 0.84, 39.7], [-5.45, 0.82, 39.34], [-2.81, 0.85, 39.24], [-10.81, 6.53, 38.38], [-5.43, 6.53, 37.69], [-9.46, 0.81, 37.58], [-2.44, 6.56, 35.81], [-8.24, 0.84, 35.48], [-0.6, 0.85, 35.43], [-6.54, 6.55, 35.42], [-4.59, 0.83, 35.03], [-2.46, 6.53, 33.2], [-0.49, 0.8, 32.8], [-6.44, 6.51, 32.79], [-9.92, 6.52, 32.74], [-4.6, 0.8, 32.42], [-8.87, 6.47, 30.5], [-1.37, 0.78, 30.46], [-7.53, 0.87, 29.95], [-4.23, 6.48, 29.0], [-1.61, 6.51, 28.81], [-10.2, 6.57, 28.18], [-8.53, 0.89, 27.58], [-4.58, 0.82, 27.3], [-1.99, 0.8, 26.99], [-7.02, 6.49, 27.19], [-1.38, 4.64, 58.1], [-5.84, 2.74, 57.62], [-3.41, 2.74, 56.63], [-11.02, 2.74, 57.22], [-9.22, 4.64, 56.89], [-6.67, 4.64, 56.03], [-4.19, 4.65, 54.94], [-0.49, 2.74, 54.74], [-7.53, 2.74, 54.44], [-9.98, 4.64, 54.37], [-3.66, 2.75, 52.27], [-9.45, 4.65, 51.94], [-1.82, 4.65, 51.89], [-7.76, 2.74, 51.88], [-5.8, 4.64, 51.49], [-3.67, 2.72, 49.67], [-1.71, 4.61, 49.26], [-7.66, 2.7, 49.25], [-0.02, 2.71, 49.2], [-5.82, 4.6, 48.89], [-9.91, 2.74, 47.1], [-2.82, 4.64, 46.99], [-8.57, 4.65, 46.29], [-5.44, 2.71, 45.42], [-2.79, 2.74, 45.34], [-0.23, 2.72, 44.98], [-9.89, 4.64, 43.92], [-5.75, 4.6, 43.59], [-3.1, 4.65, 43.45], [-8.32, 2.75, 43.07], [-11.06, 4.61, 41.61], [-5.17, 2.72, 41.23], [-2.52, 2.77, 41.07], [-9.49, 2.73, 40.76], [-8.02, 4.65, 39.7], [-5.45, 4.62, 39.34], [-2.81, 4.66, 39.24], [-10.81, 2.72, 38.38], [-5.43, 2.72, 37.69], [-9.46, 4.62, 37.58], [-2.44, 2.75, 35.81], [-8.24, 4.65, 35.48], [-0.6, 4.65, 35.43], [-6.54, 2.74, 35.42], [-4.59, 4.64, 35.03], [-2.46, 2.72, 33.2], [-0.49, 4.61, 32.8], [-6.44, 2.7, 32.79], [-9.92, 2.71, 32.74], [-4.6, 4.6, 32.42], [-8.96, 2.8, 30.52], [-1.4, 4.61, 30.45], [-7.5, 4.59, 29.83], [-4.29, 2.66, 29.1], [-1.67, 2.68, 28.86], [-10.23, 2.74, 28.23], [-8.85, 4.64, 27.08], [-4.54, 4.65, 27.09], [-1.92, 4.54, 27.0], [-7.26, 2.73, 26.38]], "largest_force_eV_per_A": 0.057}, "notes_on_the_results": {"warnings": ["The comparison with measurements had no search of the whole zone, and took every spin–orbit shift from r²SCAN, so it doesn't test how the edges of Bi₂In₄S₉ are found here."]}, "run_times": ["structure search with the learned potential PET-MAD and D3 (240 atoms): 1,615 s on 16 vCPUs (AMD EPYC).", "r²SCAN+rVV10 potentials and edges of a bulk crystal in our DFT code, 2 runs (24 to 30 atoms): 8 to 28 s each on 16 vCPUs (AMD EPYC).", "HSE06 band edges of a bulk crystal in our DFT code, 2 runs (24 to 30 atoms): 12 to 14 s each on 60 vCPUs (AMD EPYC).", "r²SCAN+rVV10 relaxation of a slab in our DFT code, 7 runs (120 to 240 atoms): 79 to 1,473 s each on 16 vCPUs (AMD EPYC, Intel Xeon).", "r²SCAN+rVV10 single point of a slab in our DFT code, 3 runs (240 atoms): 229 to 649 s each on 60 vCPUs (Intel Xeon).", "r²SCAN+rVV10 single point of a slab in our DFT code, 4 runs (120 atoms): 65 to 87 s each on 16 vCPUs (AMD EPYC).", "HSE06 band edges of LaTaO₄, at listed points and over the zone, in our DFT code (24 atoms): 39 s on 16 vCPUs (Intel Xeon).", "HSE06 band edges of Bi₂In₄S₉, at listed points and over the zone, in our DFT code (30 atoms): 33 s on 16 vCPUs (AMD EPYC).", "HSE06 band edges of Bi₂In₄S₉ over the zone, without and with spin–orbit coupling, each started from r²SCAN, in our DFT code (30 atoms): 1,197 s on 16 vCPUs (Intel Xeon)."]}